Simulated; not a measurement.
{"property": "cleavage with guests", "host": "Ir", "host_structure": "fcc", "plane": "(1 1 1)", "guest": "Os on Ir sites", "coverage": "3.91 per nm², which is 1 in 4 of the plane's own cells", "series": ["The cleavage of fcc Ir on (1 1 1), with guests on Ir sites, 1 in 4 cells", "The cleavage of fcc Ir on (1 1 1), with Os on Ir sites"], "definition": "The guests lie in an ordered sheet at the cut. The work of separation is the energy to part the crystal at a cut, per unit area, and so is the sum of the two new faces' energies. The rigid one moves the two sides apart with no atom relaxed, and the traction is its slope with the opening. The relaxed work's change for each guest is the guest's energy on the new face less that in the crystal, which is the segregation energy in Rice and Wang's theory of embrittlement. A negative one weakens the crystal. The number of guests is fixed, as in a fast fracture, and every cell is neutral. The relaxed work takes them from their lowest form in the crystal to their lowest on a face, and the rigid one parts the crystal as it has relaxed around them. The rigid values are those of one cut. The cut one layer further along, or one that leaves the guests on the other half, can be weaker. Other defects of the same atoms in the crystal, such as an interstitial guest beside a vacancy, weren't searched, and may be lower. The z axis is the plane's normal, so a slab's upper face is (1 1 1).", "method": "r²SCAN in VASP 6.6.1 (a patched build), on 28 sites that are 15.5 Å thick, in a cell of 5.44 × 5.44 Å at 60°, with about 12.5 Å of vacuum once they're apart. The learned potential PET-MAD ranked the plane's cuts, of which r²SCAN's lowest was taken, and searched the clean faces for a reconstruction in this cell. It then relaxed the guest from the faces' outermost Ir sites, and from each sort of Ir site in the crystal, in 22 relaxations. r²SCAN relaxed the lowest forms, and every value and structure here is DFT's. In the crystal the plane's lattice and the cell's lean were held, and its height relaxed on the coarser mesh, so the traction at no opening isn't quite zero. Moments were tried with the guest in the crystal and on a face. In the guest's relaxations, the host's own atoms were given moments only on a face whose clean form has some. Proposed forms in which a layer peels off, or a whole dense plane of a clean face slides onto other sites, were left out, since in a metastable crystal they begin another phase. The slab's middle, with 4 of its atoms, was held as in the crystal. The rest was relaxed on 25 k-points, and the energy is on 75 k-points, with Methfessel–Paxton smearing of 0.16 eV and, where its faces differ, a dipole correction. A relaxation had that only if the slab has a gap and its two vacuum levels differ by over 1 eV. The closed cell has the same points in the plane, and its cut was opened by lengthening its third vector, with fewer points along that as it opens, which can move the curve's tail by up to 3% of the work. All values are from plane waves to 600 eV and the PAW datasets Ir_sv_GW and Os_sv_GW. Stresses were corrected for the basis's Pulay stress. Moments, parallel on each face, were tried on any d elements among the atoms that lose bonds. A magnetic state is given if it's over 4 meV lower, so where moments are just setting in, a traction can be too high by a few per cent of the peak. PBEsol, RPBE and r²SCAN+rVV10 repeated the key energies, and the traction at r²SCAN's peak, as single points on its structures, strained to their own lattices, but for r²SCAN+rVV10, which is on r²SCAN's. The other functionals had the starting moments of r²SCAN's magnetic states, and tried no others. Bader's charges are from critic2. Neighbours are listed out to 3.32 Å, or to 1.22 times the nearest one's distance if that is more, and gaps are those on the k-mesh. There is no spin–orbit coupling, zero-point motion or temperature.", "known_errors": "On the cases calculated so far, the main method missed its check against published measurements, most of them taken from abstracts or at second hand: against solutes' measured enthalpies of segregation to elements' surfaces, the sign was right in 63 of 69. The size was off by 85% (0.33 eV) at the median of 30, and typically 1.7 times the measured one, and the order was right in 87% of the pairs whose measurements differ by over 30%. In a few tests, a finer k-mesh, a thicker slab or single points in a second code, our DFT code, moved a guest's change in the relaxed work by about 0.01 eV, or under 1% of its cell's work. A harder search of 9 random cases moved none by over 0.01 eV. Those forms are included, but a face, or a guest on a site, may have a lower one too. The changes in the rigid work and the traction depend far more on the guest's form, and on how it lies to the cut: with N in AlN, two equally low forms give the first as 0.0 and −1.0 eV. ", "change_in_the_relaxed_work_eV_per_guest": {"r2SCAN": 0.28, "PBEsol": 0.28, "RPBE": 0.29, "r2SCAN+rVV10": 0.27}, "agreement_on_that_change": "The methods agree on the sign. They span 0.02 eV, or 7% of their mean size.", "change_in_the_relaxed_work_percent": {"r2SCAN": 3.5, "PBEsol": 3.4, "RPBE": 4.3, "r2SCAN+rVV10": 2.8}, "change_in_the_rigid_work_eV_per_guest": {"r2SCAN": 0.36, "PBEsol": 0.36, "RPBE": 0.37, "r2SCAN+rVV10": 0.36}, "change_in_the_peak_traction_percent": {"r2SCAN": 4.5, "PBEsol": 3.9, "RPBE": 4.6, "r2SCAN+rVV10": 4.1}, "agreement_on_the_traction's_change": "The methods agree on the sign. They span 0.7 percentage points, or 16% of their mean size.", "relaxed_work_of_separation_J_per_m2": {"with_guests": {"r2SCAN": 5.21, "PBEsol": 5.51, "RPBE": 4.33, "r2SCAN+rVV10": 6.06}, "clean": {"r2SCAN": 5.04, "PBEsol": 5.33, "RPBE": 4.15, "r2SCAN+rVV10": 5.9}}, "peak_traction_GPa": {"with_guests": {"r2SCAN": 44.4, "PBEsol": 46.5, "RPBE": 39.0, "r2SCAN+rVV10": 46.9}, "clean": {"r2SCAN": 42.5, "PBEsol": 44.7, "RPBE": 37.3, "r2SCAN+rVV10": 45.1}}, "cut": {"bonds_broken_in_the_cell": "12 Ir–Ir of 2.72 Å", "outermost_atoms": "4 Ir on both faces", "gap_between_its_atomic_planes_ang": 2.22}, "perfect_crystal_r2SCAN": {"space_group": "Fm-3m (225)", "conventional_cell_to_which_the_indices_refer": {"a_ang": 3.843}, "atoms": [{"element": "Ir", "neighbours_ang": "12 Ir at 2.718", "bader_charge_e": 0.0}]}, "guest_in_the_crystal_r2SCAN": {"distance_from_the_cut's_middle_ang": 1.1, "neighbours_ang": "6 Ir at 2.706, 6 Ir at 2.718", "bader_charge_e": 0.32, "expansion_along_the_normal_on_the_coarser_mesh_ang": 0.03, "that_on_the_finer_mesh_estimated_from_its_remaining_stress_ang": 0.0, "starts_on_the_coarser_mesh": [{"start": "one of the search's", "ended": "as the one given"}], "structure": {"cell_ang": [[5.435, 0.0, 0.0], [2.718, 4.707, 0.0], [-2.718, -1.569, 15.563]], "atoms_ang": ["Ir 1.359 0.785 1.110", "Ir 2.718 1.569 3.329", "Ir 4.077 2.354 5.558", "Ir 5.435 3.138 7.782", "Ir 6.794 3.923 9.989", "Ir 8.159 4.710 12.242", "Ir 2.723 3.135 1.097", "Ir 4.077 3.922 3.329", "Ir 5.435 4.708 5.557", "Ir 6.794 5.492 7.782", "Ir 8.154 6.276 10.010", "Ir 9.512 7.055 12.242", "Ir 10.871 7.845 14.451", "Ir 4.077 0.791 1.097", "Ir 5.435 1.569 3.329", "Ir 6.794 2.353 5.557", "Ir 8.154 3.138 7.782", "Ir 9.512 3.923 10.010", "Ir 10.865 4.710 12.242", "Ir 12.230 5.492 14.451", "Ir 5.430 3.135 1.097", "Ir 6.794 3.923 3.350", "Ir 8.154 4.708 5.557", "Ir 9.512 5.492 7.781", "Ir 10.871 6.276 10.010", "Ir 12.230 7.061 12.230", "Ir 13.589 7.845 14.451", "Os 9.512 5.492 14.451"]}}, "guest_on_a_face_r2SCAN": {"face": "upper", "height_over_the_host's_outermost_atom_ang": -0.05, "neighbours_ang": "3 Ir at 2.631, 6 Ir at 2.718", "bader_charge_e": 0.23, "work_function_eV": {"upper_face": 5.51, "lower_face": 5.53}, "starts_on_the_coarser_mesh": [{"start": "one of the search's", "ended": "as the one given"}], "structure": {"cell_ang": [[5.435, 0.0, 0.0], [2.718, 4.707, 0.0], [0.0, 0.0, 25.8]], "atoms_ang": ["Ir 1.360 0.784 6.302", "Ir 2.718 1.568 8.464", "Ir 4.077 2.353 10.682", "Ir 5.436 3.138 12.907", "Ir 6.795 3.922 15.106", "Ir 8.156 4.708 17.361", "Ir 2.719 3.138 6.305", "Ir 4.077 3.922 8.464", "Ir 5.437 4.707 10.676", "Ir 6.795 5.491 12.907", "Ir 8.153 6.277 15.140", "Ir 9.513 7.058 17.361", "Ir 10.874 7.843 19.520", "Ir 4.077 0.784 6.305", "Ir 5.436 1.568 8.464", "Ir 6.795 2.353 10.676", "Ir 8.154 3.138 12.907", "Ir 9.513 3.921 15.140", "Ir 10.870 4.708 17.361", "Ir 12.231 5.494 19.520", "Ir 5.436 3.138 6.305", "Ir 6.795 3.922 8.462", "Ir 8.154 4.707 10.676", "Ir 9.513 5.491 12.907", "Ir 10.873 6.277 15.140", "Ir 12.231 7.060 17.358", "Ir 13.587 7.843 19.520", "Os 9.513 5.491 19.474"]}}, "clean_slab_r2SCAN": {"work_function_eV": 5.52, "largest_move_from_the_crystal's_sites_ang": 0.06}, "rigid_opening_with_guests_r2SCAN": {"columns": ["opening_ang", "energy_J_per_m2", "traction_GPa"], "rows": ["0 | 0.0 | 0.96", "0.25 | 0.592 | 38.7", "0.45 | 1.446 | 44.4", "0.65 | 2.302 | 40.5", "0.9 | 3.205 | 31.6", "1.4 | 4.358 | 15.7", "2.2 | 5.067 | 4.31", "apart | 5.346 | –"]}, "rigid_opening_clean_r2SCAN": {"columns": ["opening_ang", "energy_J_per_m2", "traction_GPa"], "rows": ["0 | 0.0 | 0.13", "0.25 | 0.559 | 36.9", "0.45 | 1.374 | 42.5", "0.65 | 2.193 | 38.8", "0.9 | 3.059 | 30.3", "1.4 | 4.162 | 15.0", "2.2 | 4.844 | 4.21", "apart | 5.117 | –"]}, "run_times": ["r²SCAN relaxation of the crystal, in VASP (1 atoms): 229 s on 16 vCPUs (AMD EPYC).", "a search of cuts and their faces on the learned potential PET-MAD (7 atoms): 72 s on 16 vCPUs (Intel Xeon).", "r²SCAN relaxation of a slab, in VASP (7 atoms): 129 s on 16 vCPUs (AMD EPYC).", "r²SCAN trial of moments, in VASP (7 atoms): 237 s on 16 vCPUs (Intel Xeon).", "r²SCAN relaxation of a slab, from a shake, in VASP (7 atoms): 463 s on 16 vCPUs (Intel Xeon).", "a search of faces in a wider cell on the learned potential PET-MAD (28 atoms): 228 s on 16 vCPUs (AMD EPYC).", "r²SCAN relaxation of a slab, in VASP, 2 runs (28 atoms): 318 to 637 s each on 32 vCPUs (AMD EPYC).", "r²SCAN trial of moments, in VASP, 3 runs (28 atoms): 769 to 1,048 s each on 32 vCPUs (AMD EPYC, Intel Xeon).", "r²SCAN relaxation of a slab, from a shake, in VASP (28 atoms): 2,228 s on 32 vCPUs (AMD EPYC).", "a search of a guest's sites on the learned potential PET-MAD (28 atoms): 88 s on 16 vCPUs (AMD EPYC).", "r²SCAN single point of the closed cell, in VASP, 3 runs (28 atoms): 291 to 933 s each on 32 vCPUs (AMD EPYC).", "r²SCAN single point of a slab, in VASP, 4 runs (28 atoms): 867 to 2,830 s each on 32 vCPUs (AMD EPYC, Intel Xeon).", "r²SCAN single point of a partly opened cut, in VASP, 12 runs (28 atoms): 525 to 1,535 s each on 32 vCPUs (AMD EPYC, Intel Xeon).", "PBEsol relaxation of the crystal, in VASP (1 atoms): 30 s on 16 vCPUs (AMD EPYC).", "PBEsol single point of the closed cell, in VASP, 2 runs (28 atoms): 295 to 327 s each on 32 vCPUs (AMD EPYC).", "PBEsol single point of a slab, in VASP, 4 runs (28 atoms): 320 to 546 s each on 32 vCPUs (AMD EPYC, Intel Xeon).", "PBEsol single point of a partly opened cut, in VASP, 2 runs (28 atoms): 283 to 317 s each on 32 vCPUs (AMD EPYC, Intel Xeon).", "RPBE relaxation of the crystal, in VASP (1 atoms): 33 s on 16 vCPUs (AMD EPYC).", "RPBE single point of the closed cell, in VASP, 2 runs (28 atoms): 279 to 294 s each on 32 vCPUs (AMD EPYC).", "RPBE single point of a slab, in VASP, 4 runs (28 atoms): 313 to 858 s each on 32 vCPUs (AMD EPYC, Intel Xeon).", "RPBE single point of a partly opened cut, in VASP, 2 runs (28 atoms): 361 to 412 s each on 32 vCPUs (AMD EPYC).", "r²SCAN+rVV10 single point of the closed cell, in VASP, 2 runs (28 atoms): 389 to 584 s each on 32 vCPUs (Intel Xeon).", "r²SCAN+rVV10 single point of a slab, in VASP, 4 runs (28 atoms): 567 to 1,079 s each on 32 vCPUs (AMD EPYC, Intel Xeon).", "r²SCAN+rVV10 single point of a partly opened cut, in VASP, 2 runs (28 atoms): 936 to 1,052 s each on 32 vCPUs (AMD EPYC, Intel Xeon).", "r²SCAN relaxation of the crystal with its guest, in VASP (28 atoms): 726 s on 32 vCPUs (AMD EPYC)."]}